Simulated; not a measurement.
{"material": "Fm-3m Ag(100) on P4₂/mnm GeO₂(100)", "family": "metals on semiconductors and insulators", "design": {"substrate": "GeO2", "film": "Ag", "fit": 1}, "method": "One abrupt interface between two stoichiometric slabs in vacuum, at 0 K, with the film strained to the substrate. Indices are on the axes of each space group's standard setting. Each crystal was relaxed beforehand in r²SCAN+rVV10 in VASP. The learned potential PET-MAD ranked its faces and endings, and with D3 chose the arrangement, and but for magnetic metals and some other magnets set the film's thinning and inner displacements and each slab's far face, which DFT holds as they are. r²SCAN+rVV10 in our DFT code (PAW, 480 eV, dipole correction) relaxed up to 6 Å on each side of the interface, and the same atoms of each slab alone, for up to three pairs of endings. The values are those of the pair with the highest work of separation less the cost of its two cuts, which is the potential's less what the bare slabs gain in DFT. Band edges are those of the unstrained bulk crystals in HSE06, plus any spin–orbit shift from r²SCAN in VASP, lined up by the atoms' potentials in each slab's middle, and followed to the interface along any field there.", "check_against_measurements": {"summary": "The barriers were compared with published measurements on 249 pairs, whatever face was measured and with a pair's two barriers related by its measured gap, and were 0.45 eV off for electrons and 0.53 for holes (root mean square), with the largest misses on wide gaps. Their differences between two substrates under one metal beat predicting none, though for electrons only narrowly without the gaps of over 5 eV, but those between two metals on one substrate didn't: they were 0.44 eV off against 0.38, though 70% of those measured at 0.2 eV or more had the right sign. The works were compared with those of 62 pairs, mostly from liquid drops on ceramics or glass and then raised by 28% (the median by which the solid metals' calculated surface energies exceed their liquids' measured surface tensions), and were 0.76 J/m² too high on average, most of all on nitrides, SiC and diamond, and their differences were worse than predicting none (1.04 against 0.54 J/m²). The dipole is unchecked. Where two metals' barriers were calculated to differ by 0.65 eV or more, the measured difference was typically a third of that, so a ranking of metals is the calculation's, and may not hold in real contacts. The 25 electron barriers that were calculated at 0.6 eV or less, with 1.5 eV or more for holes, were 0.5 eV too low on average. About a fifth of the library was added after this comparison: most of its magnets, ordered alloys and semimetals, every crystal of over 24 atoms, and those with Pr, Nd or a noble gas. Eleven electron barriers with those metals, seven of them Cr's, were then 0.77 eV off, or 0.43 without Cr on BN, which was 2.2 eV too low. Three more were stopped unfinished.", "properties": {"electron barrier": {"bar": "missed, with an error in a change of substrate of 0.63 eV, against a bar of 0.40 and 1.31 for predicting no change", "least_change_taken_as_resolved": "0.65 eV"}, "hole barrier": {"bar": "missed, with an error in a change of substrate of 0.80 eV, against a bar of 0.40 and 1.71 for predicting no change", "least_change_taken_as_resolved": "0.8 eV"}}, "failed": {"a barrier's change between two metals on one substrate": "an error of 0.44 eV, against a bar of 0.40 and 0.38 for predicting no change", "work of separation": "an error in a change of 1.04 J/m², against a bar of 0.45 and 0.54 for predicting no change"}}, "known_limit": "Against measurements of liquid metals on crystals with a gap, this method's works of separation did worse than predicting no change. They are those of ideal, clean faces, and can be many times the measured ones, above all on diamond, SiC and nitrides.", "warnings": ["Nothing tests how far the two crystals would react in time, or whether this interface could be grown. Other faces, endings or oxygen contents can give very different values."], "caution": "Some of these results are doubtful; see the notes after them.", "substrate": {"formula": "GeO2", "space_group": "P4_2/mnm", "lattice_lengths_A": [4.4, 4.4, 2.875], "face": "(100)", "cells_in_the_ending": 1, "outer_planes_before_relaxing": "O, Ge at 0.9 Å, O at 1.7 Å, O at 2.2 Å", "on_the_relaxed_bare_face": "each element's outermost atom lies at a depth of 0.0 Å for O and 1.0 Å for Ge", "hse06_gap_eV": 3.75, "r2scan_rvv10_gap_without_spin_orbit_coupling_eV": 2.51, "spin_orbit_coupling_included": true, "bare_ionisation_energy_eV": 9.57, "bare_electron_affinity_eV": 5.82}, "film": {"formula": "Ag", "space_group": "Fm-3m", "lattice_lengths_A": [4.083, 4.083, 4.083], "face": "(100)", "cells_in_the_ending": 1, "outer_planes_before_relaxing": "Ag, Ag at 2.0 Å", "note": "The lattice lengths are the unstrained crystal's, and the bare levels the strained film's.", "bare_work_function_eV": 4.29}, "fit": "3 cells of Ag(100) on 2 of GeO₂(100), with [011] along [001], in 25.3 Å² and 66 atoms; the film is strained by +1.6% and −0.4% in the plane and −0.8% along its normal", "values": {"electron_barrier_eV": -0.37, "hole_barrier_eV": 4.12, "work_of_separation_J_per_m2": 0.75, "shortest_distance_across_A": 2.35, "interface_dipole_eV": -1.17}, "standard_errors": {"electron_barrier_eV": 0.37, "hole_barrier_eV": 0.37, "interface_dipole_eV": 0.37}, "definitions": {"electron_barrier_eV": "The substrate's conduction edge less the Fermi level.", "hole_barrier_eV": "The Fermi level less the substrate's valence edge.", "work_of_separation_J_per_m2": "The energy to part the interface into two relaxed slabs, with the film still strained.", "shortest_distance_across_A": "The shortest distance between an atom of the substrate and one of the film.", "interface_dipole_eV": "How far joining raises the film's levels against the substrate's, from where a common vacuum level puts them.", "standard_errors": "Rough allowances for tied endings, a field in a slab, charge in r²SCAN's bands or a semimetal's gap on the k-mesh. They aren't statistical, and leave out the method's own error."}, "search": ["the learned potential PET-MAD, with D3's dispersion, relaxed 32 placings, and has a work of separation of 0.86 J/m² for this one", "GeO₂ ends, before relaxing and in one cell of its face, in O, Ge at 0.9 Å, O at 1.7 Å, O at 2.2 Å"], "other_endings": [], "bonding": "shortest distance across 2.35 Å (Ag–O, the film's atom first); contacts within 1.17 times their covalent radii and 0.7 Å of both atoms' shortest: Ag–O 4.0 per nm² at 2.35 Å", "structure": {"cell_A": [[2.875, 0.0, 0.0], [0.0, 8.799, 0.0], [0.0, 0.0, 43.2]], "symbols": "O Ge O O Ge O O Ge O O Ge O O Ge O O Ge O O Ge O O Ge O O Ge O O Ge O O Ge O O Ge O O Ge O O Ge O O Ge O O Ge O Ag Ag Ag Ag Ag Ag Ag Ag Ag Ag Ag Ag Ag Ag Ag Ag Ag Ag", "substrate_atoms": 48, "positions_from_the_learned_potential_A": [[2.87, 1.6, 6.75], [1.44, 2.12, 7.73], [0.0, 3.2, 8.5], [1.44, 0.92, 9.11], [0.0, 0.0, 9.93], [1.44, 3.54, 10.77], [2.88, 1.34, 11.28], [1.44, 2.2, 12.13], [0.0, 3.06, 12.98], [1.44, 0.86, 13.47], [0.0, 0.0, 14.33], [1.44, 3.54, 15.18], [0.0, 1.34, 15.67], [1.44, 2.2, 16.53], [0.0, 3.06, 17.38], [1.44, 0.86, 17.87], [0.0, 0.0, 18.73], [1.44, 3.56, 19.63], [0.0, 1.34, 20.14], [1.44, 2.22, 20.92], [0.0, 3.12, 21.82], [1.44, 1.02, 22.4], [0.0, 8.74, 23.09], [1.44, 3.86, 24.19], [2.87, 6.0, 6.75], [1.44, 6.52, 7.73], [0.0, 7.6, 8.5], [1.44, 5.32, 9.11], [0.0, 4.4, 9.93], [1.44, 7.94, 10.77], [2.88, 5.74, 11.28], [1.44, 6.6, 12.13], [0.0, 7.46, 12.98], [1.44, 5.26, 13.47], [0.0, 4.4, 14.33], [1.44, 7.94, 15.18], [0.0, 5.74, 15.67], [1.44, 6.6, 16.53], [0.0, 7.46, 17.38], [1.44, 5.26, 17.87], [0.0, 4.4, 18.73], [1.44, 7.96, 19.62], [0.0, 5.73, 20.13], [1.44, 6.61, 20.91], [0.0, 7.51, 21.78], [1.44, 5.42, 22.4], [0.0, 4.37, 23.13], [1.44, 8.18, 24.11], [0.01, 6.91, 36.45], [1.45, 8.38, 34.46], [0.01, 6.91, 32.42], [1.45, 8.38, 30.4], [0.01, 6.91, 28.39], [1.45, 8.39, 26.45], [0.01, 3.98, 36.45], [1.45, 5.44, 34.46], [0.01, 3.98, 32.42], [1.45, 5.44, 30.41], [0.01, 3.97, 28.36], [1.44, 5.47, 26.4], [0.01, 1.05, 36.45], [1.45, 2.51, 34.46], [0.01, 1.05, 32.42], [1.45, 2.52, 30.41], [0.01, 1.07, 28.38], [1.44, 2.49, 26.36]], "relaxed_positions_A": [[2.87, 1.6, 6.75], [1.44, 2.12, 7.73], [0.0, 3.2, 8.5], [1.44, 0.92, 9.11], [0.0, 0.0, 9.93], [1.44, 3.54, 10.77], [2.88, 1.34, 11.28], [1.44, 2.2, 12.13], [0.0, 3.06, 12.98], [1.44, 0.86, 13.47], [0.0, 0.0, 14.33], [1.44, 3.54, 15.18], [0.0, 1.34, 15.67], [1.44, 2.2, 16.53], [0.0, 3.06, 17.38], [1.44, 0.86, 17.87], [0.0, 0.0, 18.73], [1.44, 3.54, 19.59], [0.0, 1.34, 20.11], [1.44, 2.21, 20.94], [0.0, 3.12, 21.78], [1.44, 1.01, 22.39], [0.0, 8.74, 23.11], [1.44, 3.79, 24.16], [2.87, 6.0, 6.75], [1.44, 6.52, 7.73], [0.0, 7.6, 8.5], [1.44, 5.32, 9.11], [0.0, 4.4, 9.93], [1.44, 7.94, 10.77], [2.88, 5.74, 11.28], [1.44, 6.6, 12.13], [0.0, 7.46, 12.98], [1.44, 5.26, 13.47], [0.0, 4.4, 14.33], [1.44, 7.94, 15.18], [0.0, 5.74, 15.67], [1.44, 6.6, 16.53], [0.0, 7.46, 17.38], [1.44, 5.26, 17.87], [0.0, 4.4, 18.73], [1.44, 7.94, 19.58], [0.0, 5.73, 20.1], [1.44, 6.6, 20.93], [0.0, 7.52, 21.76], [1.44, 5.4, 22.39], [0.0, 4.35, 23.14], [1.44, 8.15, 24.1], [0.0, 6.92, 36.45], [1.44, 8.38, 34.46], [0.01, 6.92, 32.43], [1.44, 8.39, 30.38], [0.01, 6.91, 28.38], [1.44, 8.39, 26.44], [0.0, 3.99, 36.45], [1.44, 5.45, 34.46], [0.01, 3.99, 32.43], [1.44, 5.44, 30.39], [0.01, 3.97, 28.34], [1.44, 5.47, 26.39], [0.0, 1.05, 36.45], [1.44, 2.52, 34.46], [0.01, 1.05, 32.43], [1.44, 2.52, 30.39], [0.01, 1.08, 28.35], [1.44, 2.49, 26.33]], "largest_force_eV_per_A": 0.019}, "notes_on_the_results": {"warnings": ["The Fermi level has reached r²SCAN's own conduction band, whose carriers hold it back, so the barriers are less sure. The edges are read just behind the relaxed atoms.", "A negative barrier's size isn't reliable, since the edges were corrected after the charge had settled, and the k-mesh misses the band's extremum. It means that there is little or no barrier, and that the other is about the gap."]}, "run_times": ["structure search with the learned potential PET-MAD and D3 (66 atoms): 210 s on 16 vCPUs (AMD EPYC).", "r²SCAN+rVV10 potentials and edges of a bulk crystal in our DFT code (6 atoms): 4 s on 16 vCPUs (AMD EPYC).", "HSE06 band edges of a bulk crystal in our DFT code (6 atoms): 5 s on 16 vCPUs (AMD EPYC).", "r²SCAN+rVV10 relaxation of a slab in our DFT code, 3 runs (18 to 66 atoms): 15 to 101 s each on 16 vCPUs (AMD EPYC).", "r²SCAN+rVV10 single point of a slab in our DFT code, 3 runs (18 to 66 atoms): 14 to 148 s each on 16 vCPUs (AMD EPYC, Intel Xeon)."]}